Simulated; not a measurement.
{"series": "Ru clusters on Pt(111)", "what_changes": "the number of atoms", "about": "These values are gathered from the members' own records, and the series may have further members that aren't given here. A pair of members is compared in the methods that have both. The methods disagree on it if two put it in opposite orders, each by more than any stated margin, and it's otherwise too close to tell if one is within that margin. Signs are counted likewise. A percentage is null where the mean size is within the margin. Agreement between methods doesn't show that they're right.", "quantities": [{"quantity": "heaped less flat, for the whole cluster (positive if flat is lower), in eV", "methods_and_checks": ["Slab DFT in our DFT code, on the lowest flat and heaped clusters that a search with learned potentials and DFT found. Each semilocal method relaxed those, and any hybrid's or VASP's values are single points. A positive binding is a gain. One that breaks or much stretches a bond of the slab counts as reacted, and is used only where no other was found, or where most clusters react. A cluster is heaped if an atom sits on top of others, or stands over 1.2 Å above one and clearly further from the slab, so an upright one counts. Any other is called flat, and can be tilted, puckered or even three-dimensional. Either may be a saddle. This method missed our own marks against measurements. In r²SCAN+rVV10, dimers' binding on metals had a median error of 47% (0.09 eV; always guessing the measured median gives 34%), too strong in 6 of 14, with the right sign in 10 of 11 changes over 0.1 eV. Lone atoms' binding, nearly all on metals, had a median error of 26% (0.53 eV; always guessing the measured median gives 15%), too strong in 21 of 26, with the right sign in 48 of 62 changes over 0.1 eV. Whether the flat cluster of six is the lower gave the observed wetting in 50 of 59 pairs, and wrongly said 'wets' in 9 and 'does not wet' in 0, while guessing that metals alone are wetted gets 50. No nitride, silica or passivated face was among these. The search can miss a form's lowest cluster, and the slab, its mesh or a sheet's cell can be too small. A search of twice the effort from another seed, on 25 random pairs whose surface mostly stays intact, ended over 0.1 eV lower for 8 of 129 structures and as much higher for 1 (by at most 1.2 eV, or 11% of that one's binding against free atoms). It found 6 forms that the first hadn't, and missed 3. With a denser mesh (and a metal one layer thicker) or a wider sheet, the binding per atom of 12 clusters of four against free atoms moved by at most 0.09 eV (2%). Heaped less flat moved by at most 0.11 eV (10% of its mean size), but for one case whose new search missed the lowest heap, by 2.0 eV."], "members": [{"member": "2 atoms", "note": "Its own record lists doubts.", "r²SCAN+rVV10": 2.48, "RPBE": 1.84, "PBEsol": 2.37}, {"member": "3 atoms", "note": "Its own record lists doubts.", "r²SCAN+rVV10": 1.87, "RPBE": 1.25, "PBEsol": 1.48}, {"member": "4 atoms", "note": "Its own record lists doubts.", "r²SCAN+rVV10": 1.28, "RPBE": 0.9, "PBEsol": 1.19}, {"member": "5 atoms", "note": "Its own record lists doubts.", "r²SCAN+rVV10": 0.54, "RPBE": 0.11, "PBEsol": 0.24}, {"member": "6 atoms", "note": "Its own record lists doubts.", "r²SCAN+rVV10": 0.51, "RPBE": 0.48, "PBEsol": 0.66}], "agreement": {"margin": 0.05, "all methods": {"on_each_member's_sign": {"agree": 5, "disagree": 0}, "on_each_pair's_order": {"agree": 9, "disagree": 0, "too_close_to_tell": 1}}, "RPBE against r²SCAN+rVV10": {"on_each_member's_sign": {"agree": 5, "disagree": 0}, "on_each_pair's_order": {"agree": 9, "disagree": 0, "too_close_to_tell": 1}, "mean_difference": -0.42, "mean_absolute_difference_as_percent_of_the_mean_size": 31.4, "mean_absolute_difference_in_changes_between_members_as_percent_of_their_mean_size": 27.7}, "PBEsol against r²SCAN+rVV10": {"on_each_member's_sign": {"agree": 5, "disagree": 0}, "on_each_pair's_order": {"agree": 9, "disagree": 0, "too_close_to_tell": 1}, "mean_difference": -0.148, "mean_absolute_difference_as_percent_of_the_mean_size": 15.6, "mean_absolute_difference_in_changes_between_members_as_percent_of_their_mean_size": 24.5}}}, {"quantity": "binding of the last atom, against a lone adatom, in eV", "methods_and_checks": ["Slab DFT in our DFT code, on the lowest flat and heaped clusters that a search with learned potentials and DFT found. Each semilocal method relaxed those, and any hybrid's or VASP's values are single points. A positive binding is a gain. One that breaks or much stretches a bond of the slab counts as reacted, and is used only where no other was found, or where most clusters react. A cluster is heaped if an atom sits on top of others, or stands over 1.2 Å above one and clearly further from the slab, so an upright one counts. Any other is called flat, and can be tilted, puckered or even three-dimensional. Either may be a saddle. This method missed our own marks against measurements. In r²SCAN+rVV10, dimers' binding on metals had a median error of 47% (0.09 eV; always guessing the measured median gives 34%), too strong in 6 of 14, with the right sign in 10 of 11 changes over 0.1 eV. Lone atoms' binding, nearly all on metals, had a median error of 26% (0.53 eV; always guessing the measured median gives 15%), too strong in 21 of 26, with the right sign in 48 of 62 changes over 0.1 eV. Whether the flat cluster of six is the lower gave the observed wetting in 50 of 59 pairs, and wrongly said 'wets' in 9 and 'does not wet' in 0, while guessing that metals alone are wetted gets 50. No nitride, silica or passivated face was among these. The search can miss a form's lowest cluster, and the slab, its mesh or a sheet's cell can be too small. A search of twice the effort from another seed, on 25 random pairs whose surface mostly stays intact, ended over 0.1 eV lower for 8 of 129 structures and as much higher for 1 (by at most 1.2 eV, or 11% of that one's binding against free atoms). It found 6 forms that the first hadn't, and missed 3. With a denser mesh (and a metal one layer thicker) or a wider sheet, the binding per atom of 12 clusters of four against free atoms moved by at most 0.09 eV (2%). Heaped less flat moved by at most 0.11 eV (10% of its mean size), but for one case whose new search missed the lowest heap, by 2.0 eV."], "members": [{"member": "2 atoms", "note": "Its own record lists doubts.", "r²SCAN+rVV10": 0.22, "RPBE": 0.5, "PBEsol": 0.93}, {"member": "3 atoms", "note": "Its own record lists doubts.", "r²SCAN+rVV10": 0.81, "RPBE": 0.79, "PBEsol": 1.11}, {"member": "4 atoms", "note": "Its own record lists doubts.", "r²SCAN+rVV10": 0.62, "RPBE": 1.04, "PBEsol": 1.55}, {"member": "5 atoms", "note": "Its own record lists doubts.", "r²SCAN+rVV10": 0.91, "RPBE": 0.79, "PBEsol": 1.19}, {"member": "6 atoms", "note": "Its own record lists doubts.", "r²SCAN+rVV10": 0.88, "RPBE": 1.01, "PBEsol": 1.49}], "agreement": {"margin": 0.05, "all methods": {"on_each_member's_sign": {"agree": 5, "disagree": 0}, "on_each_pair's_order": {"agree": 5, "disagree": 3, "too_close_to_tell": 2}}, "RPBE against r²SCAN+rVV10": {"on_each_member's_sign": {"agree": 5, "disagree": 0}, "on_each_pair's_order": {"agree": 5, "disagree": 2, "too_close_to_tell": 3}, "mean_difference": 0.138, "mean_absolute_difference_as_percent_of_the_mean_size": 28.2, "mean_absolute_difference_in_changes_between_members_as_percent_of_their_mean_size": 84.1}, "PBEsol against r²SCAN+rVV10": {"on_each_member's_sign": {"agree": 5, "disagree": 0}, "on_each_pair's_order": {"agree": 6, "disagree": 3, "too_close_to_tell": 1}, "mean_difference": 0.566, "mean_absolute_difference_as_percent_of_the_mean_size": 82.3, "mean_absolute_difference_in_changes_between_members_as_percent_of_their_mean_size": 104.3}}}, {"quantity": "energy per atom over the bulk metal, in eV", "methods_and_checks": ["Slab DFT in our DFT code, on the lowest flat and heaped clusters that a search with learned potentials and DFT found. Each semilocal method relaxed those, and any hybrid's or VASP's values are single points. A positive binding is a gain. One that breaks or much stretches a bond of the slab counts as reacted, and is used only where no other was found, or where most clusters react. A cluster is heaped if an atom sits on top of others, or stands over 1.2 Å above one and clearly further from the slab, so an upright one counts. Any other is called flat, and can be tilted, puckered or even three-dimensional. Either may be a saddle. This method missed our own marks against measurements. In r²SCAN+rVV10, dimers' binding on metals had a median error of 47% (0.09 eV; always guessing the measured median gives 34%), too strong in 6 of 14, with the right sign in 10 of 11 changes over 0.1 eV. Lone atoms' binding, nearly all on metals, had a median error of 26% (0.53 eV; always guessing the measured median gives 15%), too strong in 21 of 26, with the right sign in 48 of 62 changes over 0.1 eV. Whether the flat cluster of six is the lower gave the observed wetting in 50 of 59 pairs, and wrongly said 'wets' in 9 and 'does not wet' in 0, while guessing that metals alone are wetted gets 50. No nitride, silica or passivated face was among these. The search can miss a form's lowest cluster, and the slab, its mesh or a sheet's cell can be too small. A search of twice the effort from another seed, on 25 random pairs whose surface mostly stays intact, ended over 0.1 eV lower for 8 of 129 structures and as much higher for 1 (by at most 1.2 eV, or 11% of that one's binding against free atoms). It found 6 forms that the first hadn't, and missed 3. With a denser mesh (and a metal one layer thicker) or a wider sheet, the binding per atom of 12 clusters of four against free atoms moved by at most 0.09 eV (2%). Heaped less flat moved by at most 0.11 eV (10% of its mean size), but for one case whose new search missed the lowest heap, by 2.0 eV."], "members": [{"member": "2 atoms", "note": "Its own record lists doubts.", "r²SCAN+rVV10": 1.74, "RPBE": 1.66, "PBEsol": 2.03}, {"member": "3 atoms", "note": "Its own record lists doubts.", "r²SCAN+rVV10": 1.51, "RPBE": 1.48, "PBEsol": 1.81}, {"member": "4 atoms", "note": "Its own record lists doubts.", "r²SCAN+rVV10": 1.44, "RPBE": 1.33, "PBEsol": 1.6}, {"member": "5 atoms", "note": "Its own record lists doubts.", "r²SCAN+rVV10": 1.34, "RPBE": 1.29, "PBEsol": 1.54}, {"member": "6 atoms", "note": "Its own record lists doubts.", "r²SCAN+rVV10": 1.28, "RPBE": 1.22, "PBEsol": 1.45}], "agreement": {"margin": 0.04, "all methods": {"on_each_member's_sign": {"agree": 5, "disagree": 0}, "on_each_pair's_order": {"agree": 9, "disagree": 0, "too_close_to_tell": 1}}, "RPBE against r²SCAN+rVV10": {"on_each_member's_sign": {"agree": 5, "disagree": 0}, "on_each_pair's_order": {"agree": 9, "disagree": 0, "too_close_to_tell": 1}, "mean_difference": -0.066, "mean_absolute_difference_as_percent_of_the_mean_size": 4.5, "mean_absolute_difference_in_changes_between_members_as_percent_of_their_mean_size": 17.4}, "PBEsol against r²SCAN+rVV10": {"on_each_member's_sign": {"agree": 5, "disagree": 0}, "on_each_pair's_order": {"agree": 10, "disagree": 0}, "mean_difference": 0.224, "mean_absolute_difference_as_percent_of_the_mean_size": 15.3, "mean_absolute_difference_in_changes_between_members_as_percent_of_their_mean_size": 36.7}}}]}